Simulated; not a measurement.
{"series": "Core-level shifts of the host's atoms around a guest on a site of Ge next to a vacancy of Si in SiGe, ordered as zinc blende (the real alloy is random)", "what_changes": "the guest and the charge, and with them at times the shape or the kind of site", "about": "These values are gathered from the members' own records, and the series may have further members that aren't given here. A pair of members is compared in the methods that have both. The methods disagree on it if two put it in opposite orders, each by more than any stated margin, and it's otherwise too close to tell if one is within that margin. Signs are counted likewise. A percentage is null where the mean size is within the margin. Agreement between methods doesn't show that they're right.", "quantities": [{"quantity": "the Si 2p shift of the defect's own Si, or else of the one whose bonds it changes most, or if our count of bonds finds none, of the one within 5.5 Å that has the largest initial-state shift, against its own site in the perfect crystal (or, if it's on none, the mean of the sites), in eV", "methods_and_checks": ["Each is a ΔSCF shift in VASP, with a whole core hole, on r²SCAN's structure in a cell of 216 sites, and is positive for a higher binding energy. A small v is a vacancy. This method missed its lab check: r²SCAN's shifts of hosts' atoms were a mean 56% off those measured for the same bonds at surfaces, at interfaces and in films, mostly too large at charged defects and too small at neutral ones, and its shifts of guests were 89% off. That of Si–H in silicon had the wrong sign, and no metal's line was checked. In our tests on a few gas molecules, the frozen core of this PAW file for Si made Si 2p shifts about 10% larger than all-electron ΔSCF's in PySCF with bonds to F or Cl, and about 20% with bonds to O. With one k-point, atoms that should be alike beside a deep defect in silicon can differ in their places and shifts, and the most shifted of them is the one given. This host's narrow gap probably gives it the same error."], "members": [{"member": "B_Ge–v_Si(+1)", "note": "The Si is on or near a site of its own, 2.0 Å from the nearest part of the defect, and has 1 B at 2.03 Å and 3 Ge at 2.43 to 2.44 Å. With the hole the lowest empty level lies only 0.15 eV in PBEsol above the highest filled one, at this k-point. So some charge may have fallen towards that hole, or another final state may lie close by, and this shift is less sure.", "r²SCAN": 0.13, "HSE06": 0.16, "PBEsol": 0.1}, {"member": "P_Ge–v_Si(+1)", "note": "The Si is on or near a site of its own, 2.3 Å from the nearest part of the defect, and has 1 P at 2.29 Å and 3 Ge at 2.39 to 2.42 Å.", "r²SCAN": 0.42, "HSE06": 0.44, "PBEsol": 0.38}, {"member": "Sn_Ge–v_Si(-2)", "note": "The Si is on or near a site of its own, 2.3 Å from the nearest part of the defect, and has 3 Ge at 2.40 to 2.44 Å and 1 Sn at 2.74 Å.", "r²SCAN": -0.91, "HSE06": -0.9, "PBEsol": -0.83}], "agreement": {"margin": 0.1, "all methods": {"on_each_member's_sign": {"agree": 2, "disagree": 0, "too_close_to_tell": 1}, "on_each_pair's_order": {"agree": 3, "disagree": 0}}, "HSE06 against r²SCAN": {"on_each_member's_sign": {"agree": 3, "disagree": 0}, "on_each_pair's_order": {"agree": 3, "disagree": 0}, "mean_difference": 0.02, "mean_absolute_difference_as_percent_of_the_mean_size": 4.1, "mean_absolute_difference_in_changes_between_members_as_percent_of_their_mean_size": 1.5}, "PBEsol against r²SCAN": {"on_each_member's_sign": {"agree": 2, "disagree": 0, "too_close_to_tell": 1}, "on_each_pair's_order": {"agree": 3, "disagree": 0}, "mean_difference": 0.00333, "mean_absolute_difference_as_percent_of_the_mean_size": 10.3, "mean_absolute_difference_in_changes_between_members_as_percent_of_their_mean_size": 9.0}}}]}